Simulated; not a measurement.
{"material": "Pnma GeS(100) on C2/m HgCdO₂(100)", "family": "junctions of semiconductors and insulators", "design": {"substrate": "HgCdO2", "film": "GeS", "fit": 1}, "method": "One abrupt interface between two stoichiometric slabs in vacuum, at 0 K, with the film strained to the substrate. Indices are on the axes of each space group's standard setting. Each crystal was relaxed beforehand in r²SCAN+rVV10 in VASP. The learned potential PET-MAD ranked its faces and endings, and with D3 chose the arrangement, and but for magnetic metals and some other magnets set the film's thinning and inner displacements and each slab's far face, which DFT holds as they are. r²SCAN+rVV10 in our DFT code (PAW, 480 eV, dipole correction) relaxed up to 6 Å on each side of the interface, and the same atoms of each slab alone, for up to three pairs of endings. The values are those of the pair with the highest work of separation less the cost of its two cuts, which is the potential's less what the bare slabs gain in DFT. Band edges are those of the unstrained bulk crystals in HSE06, plus any spin–orbit shift from r²SCAN in VASP, lined up by the atoms' potentials in each slab's middle, and followed to the interface along any field there.", "check_against_measurements": {"summary": "The valence offsets were compared with published measurements on 103 pairs, whatever face was measured, and the conduction offsets on 40, many of them derived from measured gaps. They were 0.91 and 0.93 eV off (root mean square). Half of the valence offsets were within 0.38 eV, but 19 missed by over 1 eV, and the worst by 3.9 eV. Sorted afterwards, those with a face that is said to be made neutral by a partly filled plane, or with a warning of a field, did no better than predicting no change, and those with a gap of over 6 eV were about 1.2 eV off. The work and the dipole are unchecked. About a fifth of the library was added after this comparison: most of its magnets, ordered alloys and semimetals, every crystal of over 24 atoms, and those with Pr, Nd or a noble gas.", "properties": {"valence offset": {"bar": "missed, with a mean error in a change of 0.92 eV, against a bar of 0.35 and 1.76 for predicting no change", "least_change_taken_as_resolved": "0.95 eV"}, "conduction offset": {"bar": "missed, with a mean error in a change of 0.70 eV, against a bar of 0.35 and 1.42 for predicting no change", "least_change_taken_as_resolved": "0.95 eV"}}}, "known_limit": "Our DFT code often warns that a k-mesh, which is shifted off Γ, lacks the crystal's symmetry. For 107 bulk crystals with that warning, the HSE06 gaps were within 0.1 eV of VASP's. Its effect on the slabs is untested.", "warnings": ["Nothing tests how far the two crystals would react in time, or whether this interface could be grown. Other faces, endings or oxygen contents can give very different values."], "caution": "Some of these results are doubtful; see the notes after them.", "substrate": {"formula": "HgCdO2", "space_group": "C2/m", "lattice_lengths_A": [6.019, 3.463, 6.466], "face": "(100)", "cells_in_the_ending": 1, "outer_planes_before_relaxing": "O, HgCd at 0.7 Å, O at 1.4 Å, O at 2.9 Å", "on_the_relaxed_bare_face": "each element's outermost atom lies at a depth of 0.0 Å for O, 0.5 Å for Hg and 0.6 Å for Cd", "hse06_gap_eV": 1.85, "r2scan_rvv10_gap_without_spin_orbit_coupling_eV": 0.79, "spin_orbit_coupling_included": true, "bare_ionisation_energy_eV": 6.46, "bare_electron_affinity_eV": 4.61}, "film": {"formula": "GeS", "space_group": "Pnma", "lattice_lengths_A": [10.519, 3.602, 4.409], "face": "(100)", "cells_in_the_ending": 1, "outer_planes_before_relaxing": "GeS, GeS at 2.5 Å", "on_the_relaxed_bare_face": "each element's outermost atom lies at a depth of 0.0 Å for Ge and 0.3 Å for S", "note": "The lattice lengths are the unstrained crystal's, and the bare levels the strained film's.", "hse06_gap_eV": 1.69, "r2scan_rvv10_gap_without_spin_orbit_coupling_eV": 1.3, "spin_orbit_coupling_included": true, "bare_ionisation_energy_eV": 5.07, "bare_electron_affinity_eV": 3.39}, "fit": "3 cells of GeS(100) on 2 of HgCdO₂(100), with [010] along [010], in 44.8 Å² and 124 atoms; the film is strained by −2.2% and −3.9% in the plane and +1.3% along its normal", "values": {"valence_offset_eV": 1.32, "conduction_offset_eV": 1.16, "work_of_separation_J_per_m2": 0.66, "shortest_distance_across_A": 1.98, "interface_dipole_eV": -0.06, "alignment": "staggered (type II), with the lower conduction edge in HgCdO₂ and the higher valence edge in GeS"}, "standard_errors": {"valence_offset_eV": 0.2, "conduction_offset_eV": 0.2, "interface_dipole_eV": 0.2}, "definitions": {"valence_offset_eV": "The film's valence edge less the substrate's.", "conduction_offset_eV": "The film's conduction edge less the substrate's.", "work_of_separation_J_per_m2": "The energy to part the interface into two relaxed slabs, with the film still strained.", "shortest_distance_across_A": "The shortest distance between an atom of the substrate and one of the film.", "interface_dipole_eV": "How far joining raises the film's levels against the substrate's, from where a common vacuum level puts them.", "standard_errors": "Rough allowances for tied endings, a field in a slab, charge in r²SCAN's bands or a semimetal's gap on the k-mesh. They aren't statistical, and leave out the method's own error."}, "search": ["the learned potential PET-MAD, with D3's dispersion, relaxed 32 placings, and has a work of separation of 0.70 J/m² for this one", "HgCdO₂ ends, before relaxing and in one cell of its face, in O, HgCd at 0.7 Å, O at 1.4 Å, O at 2.9 Å", "GeS ends, before relaxing and in one cell of its face, in GeS, GeS at 2.5 Å"], "other_endings": [], "bonding": "shortest distance across 1.98 Å (Ge–O, the film's atom first); contacts within 1.17 times their covalent radii and 0.7 Å of both atoms' shortest: Ge–O 4.5 per nm² at 1.98–2.02 Å", "structure": {"cell_A": [[3.463, 0.0, 0.0], [0.0, 12.932, 0.0], [0.0, 0.0, 61.44]], "symbols": "O Hg Cd O O Hg Cd O O Hg Cd O O Hg Cd O O Hg Cd O O Hg Cd O O Hg Cd O O Hg Cd O O Hg Cd O O Hg Cd O O Hg Cd O O Hg Cd O O Hg Cd O O Hg Cd O O Hg Cd O O Hg Cd O Ge S S Ge Ge S S Ge Ge S S Ge Ge S S Ge Ge S S Ge Ge S S Ge Ge S S Ge Ge S S Ge Ge S S Ge Ge S S Ge Ge S S Ge Ge S S Ge Ge S S Ge Ge S S Ge Ge S S Ge", "substrate_atoms": 64, "positions_from_the_learned_potential_A": [[1.73, 3.6, 6.71], [1.73, 5.49, 7.23], [3.46, 2.37, 7.34], [1.73, 0.92, 7.78], [0.0, 2.71, 9.58], [0.0, 4.57, 10.2], [1.73, 1.33, 10.12], [3.46, 6.44, 10.79], [1.73, 1.89, 12.36], [1.73, 3.76, 13.04], [0.0, 0.53, 13.04], [1.73, 5.63, 13.73], [0.0, 1.14, 15.27], [0.0, 3.01, 15.96], [1.73, 6.24, 15.96], [0.0, 4.88, 16.64], [1.73, 0.39, 18.19], [1.73, 2.26, 18.87], [0.0, 5.49, 18.87], [1.73, 4.12, 19.56], [0.0, 6.1, 21.1], [0.0, 1.5, 21.79], [1.73, 4.74, 21.79], [0.0, 3.37, 22.47], [1.73, 5.36, 24.03], [1.73, 0.66, 24.67], [3.46, 3.97, 24.6], [1.73, 2.55, 25.22], [3.46, 4.47, 26.87], [3.45, 12.83, 27.79], [1.72, 3.12, 27.34], [3.45, 1.9, 28.24], [1.73, 10.07, 6.71], [1.73, 11.95, 7.23], [3.46, 8.83, 7.34], [1.73, 7.39, 7.78], [0.0, 9.18, 9.58], [0.0, 11.04, 10.2], [1.73, 7.8, 10.12], [3.46, 12.91, 10.79], [1.73, 8.35, 12.36], [1.73, 10.22, 13.04], [0.0, 6.99, 13.04], [1.73, 12.09, 13.73], [0.0, 7.6, 15.27], [0.0, 9.47, 15.96], [1.73, 12.71, 15.96], [0.0, 11.34, 16.64], [1.73, 6.85, 18.19], [1.73, 8.72, 18.87], [0.0, 11.95, 18.87], [1.73, 10.59, 19.56], [0.0, 12.57, 21.1], [0.0, 7.97, 21.79], [1.73, 11.2, 21.79], [0.0, 9.84, 22.47], [1.73, 11.71, 24.1], [1.73, 7.19, 24.75], [3.46, 10.37, 24.73], [1.72, 9.03, 25.48], [3.45, 10.92, 27.16], [3.45, 6.3, 27.59], [1.72, 9.57, 27.68], [3.44, 8.15, 28.42], [1.69, 1.43, 54.73], [3.42, 12.75, 54.4], [1.69, 1.97, 52.35], [3.42, 3.58, 52.04], [1.7, 0.16, 49.32], [3.43, 1.78, 49.03], [1.7, 3.93, 46.92], [3.43, 2.31, 46.63], [1.7, 1.34, 43.99], [3.43, 12.65, 43.69], [1.69, 1.88, 41.59], [3.42, 3.5, 41.3], [1.7, 0.16, 38.67], [3.43, 1.78, 38.37], [1.7, 3.93, 36.27], [3.43, 2.31, 35.97], [1.71, 1.22, 33.14], [3.44, 12.47, 32.93], [1.71, 1.47, 30.73], [3.44, 2.91, 29.99], [1.69, 10.05, 54.73], [3.42, 8.44, 54.4], [1.69, 10.59, 52.35], [3.42, 12.2, 52.04], [1.7, 8.78, 49.32], [3.43, 10.4, 49.03], [1.7, 12.55, 46.92], [3.43, 10.93, 46.63], [1.7, 9.96, 43.99], [3.43, 8.34, 43.69], [1.69, 10.5, 41.59], [3.42, 12.12, 41.3], [1.7, 8.78, 38.67], [3.43, 10.4, 38.37], [1.7, 12.55, 36.27], [3.43, 10.93, 35.97], [1.7, 9.67, 33.42], [3.43, 8.12, 33.22], [1.71, 10.21, 30.77], [3.44, 11.84, 30.61], [1.69, 5.74, 54.73], [3.42, 4.13, 54.4], [1.69, 6.28, 52.35], [3.42, 7.89, 52.04], [1.7, 4.47, 49.32], [3.43, 6.09, 49.03], [1.7, 8.24, 46.92], [3.43, 6.62, 46.63], [1.7, 5.65, 43.99], [3.43, 4.03, 43.69], [1.69, 6.19, 41.59], [3.42, 7.81, 41.3], [1.7, 4.47, 38.67], [3.43, 6.09, 38.37], [1.7, 8.24, 36.27], [3.43, 6.62, 35.97], [1.7, 5.43, 32.87], [3.44, 3.86, 32.7], [1.71, 6.15, 30.39], [3.44, 7.84, 30.39]], "relaxed_positions_A": [[1.73, 3.6, 6.71], [1.73, 5.49, 7.23], [3.46, 2.37, 7.34], [1.73, 0.92, 7.78], [0.0, 2.71, 9.58], [0.0, 4.57, 10.2], [1.73, 1.33, 10.12], [3.46, 6.44, 10.79], [1.73, 1.89, 12.36], [1.73, 3.76, 13.04], [0.0, 0.53, 13.04], [1.73, 5.63, 13.73], [0.0, 1.14, 15.27], [0.0, 3.01, 15.96], [1.73, 6.24, 15.96], [0.0, 4.88, 16.64], [1.73, 0.39, 18.19], [1.73, 2.26, 18.87], [0.0, 5.49, 18.87], [1.73, 4.12, 19.56], [0.0, 6.1, 21.1], [0.0, 1.5, 21.79], [1.73, 4.74, 21.79], [0.0, 3.37, 22.47], [1.73, 5.37, 24.01], [1.73, 0.67, 24.68], [3.46, 3.99, 24.6], [1.73, 2.57, 25.23], [3.45, 4.52, 26.84], [3.45, 12.89, 27.79], [1.72, 3.17, 27.35], [3.45, 1.97, 28.25], [1.73, 10.07, 6.71], [1.73, 11.95, 7.23], [3.46, 8.83, 7.34], [1.73, 7.39, 7.78], [0.0, 9.18, 9.58], [0.0, 11.04, 10.2], [1.73, 7.8, 10.12], [3.46, 12.91, 10.79], [1.73, 8.35, 12.36], [1.73, 10.22, 13.04], [0.0, 6.99, 13.04], [1.73, 12.09, 13.73], [0.0, 7.6, 15.27], [0.0, 9.47, 15.96], [1.73, 12.71, 15.96], [0.0, 11.34, 16.64], [1.73, 6.85, 18.19], [1.73, 8.72, 18.87], [0.0, 11.95, 18.87], [1.73, 10.59, 19.56], [0.0, 12.57, 21.1], [0.0, 7.97, 21.79], [1.73, 11.2, 21.79], [0.0, 9.84, 22.47], [1.73, 11.72, 24.08], [1.73, 7.21, 24.74], [3.46, 10.39, 24.75], [1.72, 9.05, 25.5], [3.45, 10.97, 27.13], [3.45, 6.36, 27.56], [1.72, 9.63, 27.69], [3.45, 8.2, 28.42], [1.7, 1.46, 54.67], [3.43, 12.78, 54.34], [1.7, 2.0, 52.29], [3.43, 3.61, 51.98], [1.71, 0.19, 49.26], [3.44, 1.81, 48.97], [1.71, 3.96, 46.86], [3.44, 2.34, 46.57], [1.71, 1.37, 43.93], [3.44, 12.69, 43.63], [1.71, 1.91, 41.53], [3.44, 3.53, 41.23], [1.71, 0.19, 38.6], [3.44, 1.81, 38.31], [1.71, 3.96, 36.2], [3.44, 2.34, 35.91], [1.71, 1.19, 33.17], [3.44, 12.46, 32.92], [1.71, 1.49, 30.76], [3.45, 2.92, 30.03], [1.7, 10.08, 54.67], [3.43, 8.47, 54.34], [1.7, 10.62, 52.29], [3.43, 12.23, 51.98], [1.71, 8.81, 49.26], [3.44, 10.43, 48.97], [1.71, 12.58, 46.86], [3.44, 10.97, 46.57], [1.71, 9.99, 43.93], [3.44, 8.38, 43.63], [1.71, 10.53, 41.53], [3.44, 12.15, 41.23], [1.71, 8.81, 38.6], [3.44, 10.43, 38.31], [1.71, 12.58, 36.2], [3.44, 10.97, 35.91], [1.71, 9.62, 33.46], [3.44, 8.09, 33.2], [1.71, 10.22, 30.74], [3.44, 11.84, 30.6], [1.7, 5.77, 54.67], [3.43, 4.16, 54.34], [1.7, 6.31, 52.29], [3.43, 7.92, 51.98], [1.71, 4.5, 49.26], [3.44, 6.12, 48.97], [1.71, 8.27, 46.86], [3.44, 6.66, 46.57], [1.71, 5.68, 43.93], [3.44, 4.06, 43.63], [1.71, 6.22, 41.53], [3.44, 7.84, 41.23], [1.71, 4.5, 38.6], [3.44, 6.12, 38.31], [1.71, 8.27, 36.2], [3.44, 6.66, 35.91], [1.71, 5.51, 32.83], [3.44, 3.94, 32.68], [1.71, 6.2, 30.35], [3.44, 7.89, 30.38]], "largest_force_eV_per_A": 0.028}, "notes_on_the_results": {"warnings": ["In r²SCAN's narrower gaps the two crystals' bands overlap, so charge that passes between them may make the offsets too small."]}, "run_times": ["structure search with the learned potential PET-MAD and D3 (124 atoms): 212 s on 16 vCPUs (AMD EPYC).", "r²SCAN+rVV10 potentials and edges of a bulk crystal in our DFT code, 2 runs (4 to 8 atoms): 4 to 6 s each on 16 vCPUs (AMD EPYC, Intel Xeon).", "HSE06 band edges of a bulk crystal in our DFT code, 2 runs (4 to 8 atoms): 6 s each on 16 vCPUs (AMD EPYC).", "r²SCAN+rVV10 relaxation of a slab in our DFT code, 3 runs (60 to 124 atoms): 70 to 424 s each on 16 vCPUs (AMD EPYC, Intel Xeon).", "r²SCAN+rVV10 single point of a slab in our DFT code, 3 runs (60 to 124 atoms): 54 to 165 s each on 16 vCPUs (AMD EPYC, Intel Xeon)."]}